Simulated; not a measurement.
{"formula": "BaSi2As2", "space_group": "P4_2mc", "property": "Bader charges", "method": {"name": "r²SCAN+rVV10, with Bader's analysis of the density", "program": "our DFT code", "known_error": "In our tests on over 100 crystals, our DFT code's and VASP's mean charges of an element differed by 0.01 e in the median, and by about 0.3 e at most, in perchlorates, where our DFT code's match a calculation with all the electrons."}, "notes": ["A Bader charge is not an oxidation state: in a salt it's usually smaller, and in an alloy it also counts how the atoms share the space.", "Our own script averages the atoms' charges, and gives any maximum of the density on a bond between two like atoms of a non-metal or metalloid to those atoms."], "caution": "The crystal's structure or ground state is in some doubt; see the notes after the results.", "structure": {"cell": {"a": 7.672, "c": 8.476}, "sites": [["Ba", "2a", 0, 0, 0], ["Ba", "2c", 0, 0.5, 0.026], ["Si", "4e", 0.163, 0.5, 0.6036], ["Si", "4e", 0.3374, 0.5, 0.3701], ["As", "8f", 0.2339, 0.2526, 0.755]], "relaxed_in": "r²SCAN+rVV10", "starting_structure": "a guess, made by putting other elements into another crystal's structure, and relaxing or resizing it with learned potentials"}, "values": {"mean_charges_e": {"Ba": 1.37, "Si": 0.63, "As": -1.31}, "mean_basin_volumes_Å3": {"Ba": 26.8, "Si": 17.8, "As": 31.2}}, "ground_state": {"method": "r²SCAN+rVV10", "program": "our DFT code", "energy_above_hull_meV_per_atom": 1, "magnetic_order": "none"}, "notes_on_the_results": {"notes": ["The remaining notes are on the crystal's structure and ground state.", "In r²SCAN+rVV10, a gap as narrow as this crystal's is often half the real one, or less."]}, "run_times": {"this_property": ["Our DFT code, r²SCAN+rVV10 single point with Bader charges (20 atoms, 5×5×5 k-mesh): 19 s on 16 vCPUs (AMD EPYC)."]}}